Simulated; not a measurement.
{"material": "R-3c Ga₂O₃(01-12) on Pnnm FeP₂(010)", "family": "junctions of semiconductors and insulators", "design": {"substrate": "FeP2", "film": "Ga2O3 R-3c", "fit": 1}, "method": "One abrupt interface between two stoichiometric slabs in vacuum, at 0 K, with the film strained to the substrate. Indices are on the axes of each space group's standard setting. Each crystal was relaxed beforehand in r²SCAN+rVV10 in VASP. The learned potential PET-MAD ranked its faces and endings, and with D3 chose the arrangement, and but for magnetic metals and some other magnets set the film's thinning and inner displacements and each slab's far face, which DFT holds as they are. r²SCAN+rVV10 in our DFT code (PAW, 480 eV, dipole correction) relaxed up to 6 Å on each side of the interface, and the same atoms of each slab alone, for up to three pairs of endings. The values are those of the pair with the highest work of separation less the cost of its two cuts, which is the potential's less what the bare slabs gain in DFT. Band edges are those of the unstrained bulk crystals in HSE06, plus any spin–orbit shift from r²SCAN in VASP, lined up by the atoms' potentials in each slab's middle, and followed to the interface along any field there.", "check_against_measurements": {"summary": "The valence offsets were compared with published measurements on 103 pairs, whatever face was measured, and the conduction offsets on 40, many of them derived from measured gaps. They were 0.91 and 0.93 eV off (root mean square). Half of the valence offsets were within 0.38 eV, but 19 missed by over 1 eV, and the worst by 3.9 eV. Sorted afterwards, those with a face that is said to be made neutral by a partly filled plane, or with a warning of a field, did no better than predicting no change, and those with a gap of over 6 eV were about 1.2 eV off. The work and the dipole are unchecked. About a fifth of the library was added after this comparison: most of its magnets, ordered alloys and semimetals, every crystal of over 24 atoms, and those with Pr, Nd or a noble gas.", "properties": {"valence offset": {"bar": "missed, with a mean error in a change of 0.92 eV, against a bar of 0.35 and 1.76 for predicting no change", "least_change_taken_as_resolved": "0.95 eV"}, "conduction offset": {"bar": "missed, with a mean error in a change of 0.70 eV, against a bar of 0.35 and 1.42 for predicting no change", "least_change_taken_as_resolved": "0.95 eV"}}}, "known_limit": "Our DFT code often warns that a k-mesh, which is shifted off Γ, lacks the crystal's symmetry. For 107 bulk crystals with that warning, the HSE06 gaps were within 0.1 eV of VASP's. Its effect on the slabs is untested.", "warnings": ["Nothing tests how far the two crystals would react in time, or whether this interface could be grown. Other faces, endings or oxygen contents can give very different values."], "substrate": {"formula": "FeP2", "space_group": "Pnnm", "lattice_lengths_A": [4.918, 5.621, 2.711], "face": "(010)", "cells_in_the_ending": 1, "outer_planes_before_relaxing": "P, Fe at 0.7 Å, P at 1.5 Å, P at 2.8 Å", "on_the_relaxed_bare_face": "each element's outermost atom lies at a depth of 0.0 Å for P and 0.9 Å for Fe", "hse06_gap_eV": 1.61, "r2scan_rvv10_gap_without_spin_orbit_coupling_eV": 0.68, "spin_orbit_coupling_included": false, "bare_ionisation_energy_eV": 6.51, "bare_electron_affinity_eV": 4.89}, "film": {"formula": "Ga2O3", "space_group": "R-3c", "lattice_lengths_A": [4.985, 4.985, 13.421], "face": "(01-12)", "cells_in_the_ending": 1, "outer_planes_before_relaxing": "O₂, Ga₂ at 0.3 Å, O₂ at 1.1 Å, Ga₂ at 1.9 Å", "on_the_relaxed_bare_face": "each element's outermost atom lies at a depth of 0.0 Å for O and 0.4 Å for Ga", "note": "The lattice lengths are the unstrained crystal's, and the bare levels the strained film's.", "hse06_gap_eV": 4.63, "r2scan_rvv10_gap_without_spin_orbit_coupling_eV": 3.53, "spin_orbit_coupling_included": true, "bare_ionisation_energy_eV": 8.16, "bare_electron_affinity_eV": 3.53}, "fit": "1 cell of Ga₂O₃(01-12) on 2 of FeP₂(010), with [2-1-10] along [100], in 26.7 Å² and 98 atoms; the film is strained by +1.9% and −1.4% in the plane and +0.0% along its normal", "values": {"valence_offset_eV": -2.04, "conduction_offset_eV": 0.98, "work_of_separation_J_per_m2": 1.57, "shortest_distance_across_A": 2.22, "interface_dipole_eV": -0.39, "alignment": "straddling (type I), with the lower conduction edge in FeP₂ and the higher valence edge in FeP₂"}, "standard_errors": {}, "definitions": {"valence_offset_eV": "The film's valence edge less the substrate's.", "conduction_offset_eV": "The film's conduction edge less the substrate's.", "work_of_separation_J_per_m2": "The energy to part the interface into two relaxed slabs, with the film still strained.", "shortest_distance_across_A": "The shortest distance between an atom of the substrate and one of the film.", "interface_dipole_eV": "How far joining raises the film's levels against the substrate's, from where a common vacuum level puts them."}, "search": ["the learned potential PET-MAD, with D3's dispersion, relaxed 32 placings, and has a work of separation of 1.78 J/m² for this one", "FeP₂ ends, before relaxing and in one cell of its face, in P, Fe at 0.7 Å, P at 1.5 Å, P at 2.8 Å", "Ga₂O₃ ends, before relaxing and in one cell of its face, in O₂, Ga₂ at 0.3 Å, O₂ at 1.1 Å, Ga₂ at 1.9 Å"], "other_endings": [], "bonding": "shortest distance across 2.22 Å (O–Fe, the film's atom first); contacts within 1.17 times their covalent radii and 0.7 Å of both atoms' shortest: O–Fe 7.5 per nm² at 2.22–2.28 Å, Ga–P 7.5 per nm² at 2.38–2.43 Å", "structure": {"cell_A": [[0.0, 4.918, 0.0], [-5.422, 0.0, 0.0], [0.0, 0.0, 53.76]], "symbols": "P Fe P P Fe P P Fe P P Fe P P Fe P P Fe P P Fe P P Fe P P Fe P P Fe P P Fe P P Fe P P Fe P P Fe P P Fe P P Fe P O O Ga Ga O O Ga Ga O O O O Ga Ga O O Ga Ga O O O O Ga Ga O O Ga Ga O O O O Ga Ga O O Ga Ga O O O O Ga Ga O O Ga Ga O O", "substrate_atoms": 48, "positions_from_the_learned_potential_A": [[-2.71, 4.11, 7.18], [-1.36, 2.54, 8.01], [-2.71, 0.9, 8.62], [-1.36, 3.31, 9.99], [-2.71, 0.01, 10.71], [-1.35, 1.61, 11.44], [-2.71, 4.08, 12.76], [-1.36, 2.46, 13.5], [-2.71, 0.84, 14.23], [-1.36, 3.3, 15.57], [-2.71, 0.0, 16.31], [-1.36, 1.62, 17.04], [-2.71, 4.08, 18.38], [-1.36, 2.46, 19.12], [-2.71, 0.84, 19.85], [-1.36, 3.3, 21.2], [-2.71, 0.0, 21.93], [-1.36, 1.62, 22.66], [-2.71, 4.08, 24.0], [-1.36, 2.46, 24.73], [-2.72, 0.84, 25.46], [-1.35, 3.35, 26.78], [-2.72, 0.01, 27.53], [-1.37, 1.67, 28.15], [-5.42, 4.11, 7.18], [-4.07, 2.54, 8.01], [-5.42, 0.9, 8.62], [-4.07, 3.31, 9.99], [-5.42, 0.01, 10.71], [-4.07, 1.61, 11.44], [0.0, 4.08, 12.76], [-4.07, 2.46, 13.5], [0.0, 0.84, 14.23], [-4.07, 3.3, 15.57], [0.0, 0.0, 16.31], [-4.07, 1.62, 17.04], [0.0, 4.08, 18.38], [-4.07, 2.46, 19.12], [0.0, 0.84, 19.85], [-4.07, 3.3, 21.2], [0.0, 0.0, 21.93], [-4.07, 1.62, 22.66], [-0.0, 4.08, 23.99], [-4.07, 2.46, 24.72], [-0.0, 0.84, 25.46], [-4.08, 3.34, 26.75], [-5.41, 0.04, 27.52], [-4.09, 1.7, 28.17], [-2.33, 3.79, 46.58], [-5.04, 4.76, 46.58], [-3.25, 0.43, 46.16], [-0.54, 3.2, 46.17], [-4.43, 2.08, 45.61], [-1.72, 1.54, 45.61], [-2.91, 3.0, 44.79], [-0.2, 0.63, 44.79], [-3.68, 4.73, 44.36], [-0.97, 3.82, 44.36], [-0.04, 1.34, 43.01], [-2.75, 2.28, 43.01], [-0.83, 3.05, 42.63], [-3.54, 0.58, 42.63], [-2.03, 4.53, 41.88], [-4.74, 4.01, 41.88], [-0.53, 0.58, 41.12], [-3.24, 3.05, 41.12], [-1.31, 2.29, 40.78], [-4.02, 1.33, 40.78], [-3.09, 3.79, 39.35], [-0.37, 4.75, 39.36], [-3.87, 0.59, 39.02], [-1.16, 3.03, 39.02], [-5.07, 2.08, 38.25], [-2.36, 1.55, 38.25], [-3.57, 3.04, 37.49], [-0.86, 0.59, 37.49], [-4.35, 4.75, 37.15], [-1.64, 3.79, 37.15], [-0.7, 1.33, 35.72], [-3.41, 2.29, 35.73], [-1.49, 3.04, 35.39], [-4.2, 0.57, 35.39], [-2.71, 4.53, 34.58], [-5.41, 4.01, 34.58], [-1.17, 0.55, 33.87], [-3.89, 3.07, 33.84], [-1.97, 2.26, 33.55], [-4.68, 1.35, 33.53], [-3.74, 3.85, 32.01], [-1.05, 4.69, 32.05], [-4.43, 0.68, 31.79], [-1.72, 2.94, 31.83], [-0.21, 2.02, 31.03], [-2.91, 1.63, 31.03], [-4.19, 3.13, 30.1], [-1.5, 0.5, 30.23], [-5.35, 4.53, 29.55], [-2.66, 4.14, 29.46]], "relaxed_positions_A": [[-2.71, 4.11, 7.18], [-1.36, 2.54, 8.01], [-2.71, 0.9, 8.62], [-1.36, 3.31, 9.99], [-2.71, 0.01, 10.71], [-1.35, 1.61, 11.44], [-2.71, 4.08, 12.76], [-1.36, 2.46, 13.5], [-2.71, 0.84, 14.23], [-1.36, 3.3, 15.57], [-2.71, 0.0, 16.31], [-1.36, 1.62, 17.04], [-2.71, 4.08, 18.38], [-1.36, 2.46, 19.12], [-2.71, 0.84, 19.85], [-1.36, 3.3, 21.2], [-2.71, 0.0, 21.93], [-1.36, 1.62, 22.66], [-2.71, 4.07, 24.01], [-1.35, 2.46, 24.75], [-2.71, 0.84, 25.49], [-1.35, 3.34, 26.82], [-2.71, 0.01, 27.53], [-1.37, 1.64, 28.21], [-5.42, 4.11, 7.18], [-4.07, 2.54, 8.01], [-5.42, 0.9, 8.62], [-4.07, 3.31, 9.99], [-5.42, 0.01, 10.71], [-4.07, 1.61, 11.44], [0.0, 4.08, 12.76], [-4.07, 2.46, 13.5], [0.0, 0.84, 14.23], [-4.07, 3.3, 15.57], [0.0, 0.0, 16.31], [-4.07, 1.62, 17.04], [0.0, 4.08, 18.38], [-4.07, 2.46, 19.12], [0.0, 0.84, 19.85], [-4.07, 3.3, 21.2], [0.0, 0.0, 21.93], [-4.07, 1.62, 22.66], [0.0, 4.07, 24.0], [-4.06, 2.46, 24.73], [0.0, 0.84, 25.48], [-4.07, 3.32, 26.78], [-5.41, 0.06, 27.52], [-4.1, 1.69, 28.21], [-2.35, 3.8, 46.6], [-5.06, 4.77, 46.6], [-3.27, 0.44, 46.18], [-0.56, 3.21, 46.18], [-4.45, 2.1, 45.62], [-1.74, 1.56, 45.62], [-2.93, 3.02, 44.81], [-0.22, 0.64, 44.81], [-3.7, 4.75, 44.38], [-0.99, 3.83, 44.38], [-0.06, 1.36, 43.03], [-2.78, 2.3, 43.03], [-0.85, 3.06, 42.65], [-3.56, 0.59, 42.65], [-2.05, 4.55, 41.9], [-4.76, 4.02, 41.9], [-0.55, 0.59, 41.14], [-3.26, 3.06, 41.14], [-1.33, 2.31, 40.8], [-4.04, 1.35, 40.8], [-3.11, 3.8, 39.37], [-0.39, 4.76, 39.37], [-3.89, 0.6, 39.03], [-1.18, 3.05, 39.03], [-5.09, 2.09, 38.27], [-2.38, 1.56, 38.27], [-3.59, 3.05, 37.51], [-0.88, 0.6, 37.51], [-4.37, 4.76, 37.17], [-1.66, 3.8, 37.17], [-0.73, 1.34, 35.74], [-3.43, 2.3, 35.74], [-1.51, 3.06, 35.4], [-4.22, 0.59, 35.4], [-2.71, 4.55, 34.64], [-5.42, 4.02, 34.63], [-1.19, 0.57, 33.89], [-3.92, 3.07, 33.85], [-1.98, 2.29, 33.58], [-4.69, 1.34, 33.55], [-3.72, 3.87, 32.08], [-1.05, 4.72, 32.12], [-4.5, 0.66, 31.75], [-1.78, 2.99, 31.85], [-0.27, 2.1, 31.09], [-2.96, 1.64, 31.07], [-4.18, 3.13, 30.17], [-1.52, 0.54, 30.31], [-5.23, 4.66, 29.78], [-2.58, 4.08, 29.57]], "largest_force_eV_per_A": 0.127}, "run_times": ["structure search with the learned potential PET-MAD and D3 (98 atoms): 304 s on 16 vCPUs (AMD EPYC).", "r²SCAN+rVV10 potentials and edges of a bulk crystal in our DFT code, 2 runs (6 to 10 atoms): 5 to 7 s each on 16 vCPUs (AMD EPYC).", "HSE06 band edges of a bulk crystal in our DFT code, 2 runs (6 to 10 atoms): 6 to 7 s each on 16 vCPUs (AMD EPYC).", "r²SCAN+rVV10 relaxation of a slab in our DFT code, 3 runs (48 to 98 atoms): 64 to 1,781 s each on 16 vCPUs (Intel Xeon).", "r²SCAN+rVV10 single point of a slab in our DFT code, 3 runs (48 to 98 atoms): 17 to 66 s each on 16 vCPUs (AMD EPYC)."]}